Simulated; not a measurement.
{"formula": "Au2BiP2", "space_group": "Cmcm", "property": "orbital make-up of the electronic states", "method": {"name": "r²SCAN, with Löwdin's projections of the states", "program": "our DFT code", "known_error": "In our tests on 61 crystals, our DFT code and VASP agreed within 0.05 eV on a centre and 1 point on a share nine times in ten, but another choice of orbitals often changes a share by 10 to 60% of itself, and typically moves a centre by 0.1 eV, or by 0.3 for an early metal's d and 0.7 for a metal's p."}, "notes": ["Our DFT code projects the states on free atoms' orbitals, made orthogonal by Löwdin's method, and our own script averages over energy, so counts and shares are approximate.", "A shell's centre is the mean energy of the middle 80% of its filled states, over all its element's atoms, and its marks are the means around their 10% and 90% points. Its count includes its share of the bonds, so a formally empty shell has one too.", "Energies are from the Fermi level, and states are counted down to −12 eV, or −17 for Bi 6s, Bi 6p and P 3p. A shell may have gaps between its marks, so its centre is a mean and needn't be a level. Weight in a distant band can pull a mark far out, and the centre too.", "Densities of states are of both spins, and are converged to about 5%, except beside narrow peaks and in dips. Those at the Fermi level are averaged over about 0.1 eV, so beside a steep edge they take in its tail.", "The rest of the states lies in shells that aren't named, such as most elements' outer s, or in no orbital, as between the atoms. Most metals' empty p shells aren't projected on, so their neighbours' counts and shares take in part of that weight.", "These states are calculated without spin–orbit coupling, which would split Au 5d and Bi 6p."], "structure": {"cell": {"a": 3.277, "b": 11.455, "c": 11.265}, "sites": [["Au", "4a", 0, 0, 0], ["Au", "4c", 0, 0.2281, 0.25], ["Bi", "4c", 0, 0.4813, 0.25], ["P", "8f", 0, 0.202, 0.0437]], "relaxed_in": "r²SCAN", "starting_structure": "a guess, made by putting other elements into another crystal's structure, and relaxing or resizing it with learned potentials"}, "values": {"filled_shells": {"Au 5d": {"electrons_per_atom": 9.5, "centre_eV": -4.97, "lower_mark_eV": -6.6, "upper_mark_eV": -3.6}, "Bi 6s": {"electrons_per_atom": 1.9, "centre_eV": -11.03, "lower_mark_eV": -12.4, "upper_mark_eV": -5.7}, "Bi 6p": {"electrons_per_atom": 3.2, "centre_eV": -2.9, "lower_mark_eV": -6.6, "upper_mark_eV": -0.4}, "P 3p": {"electrons_per_atom": 3.5, "centre_eV": -5.25, "lower_mark_eV": -9.8, "upper_mark_eV": -2.0}}, "states_at_the_fermi_level_per_eV_per_atom": 0.36, "mean_states_per_eV_per_atom_in_ranges_from_the_fermi_level": {"−1.5 to 0 eV": 0.29, "−0.3 to 0 eV": 0.3, "0 to 0.3 eV": 0.34, "0 to 1.5 eV": 0.31}, "shares_at_the_fermi_level_percent": {"Bi 6p": 52, "P 3p": 16, "Au 5d": 13, "Bi 6s": 1, "the rest": 18}, "states_at_the_fermi_level_per_eV_per_atom_of_its_element": {"Au 5d": 0.12, "Bi 6s": 0.017, "Bi 6p": 0.93, "P 3p": 0.14}}, "ground_state": {"method": "r²SCAN", "program": "our DFT code", "energy_above_hull_meV_per_atom": 0, "magnetic_order": "none"}, "notes_on_the_results": {"notes": ["Within 1.5 eV of the Fermi level the density of states, per eV and atom and averaged over about 0.1 eV, is highest (0.36) at the Fermi level. Within 1.5 eV of the Fermi level it is lowest (0.22) at −0.80 eV."]}, "run_times": {"this_property": ["Our DFT code, r²SCAN single point with density of states (10 atoms, 484 k-points, 2,646-point k-mesh for the density of states): 45 s on 16 vCPUs (AMD EPYC)."]}}